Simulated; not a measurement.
{"series": "The 180° wall on (010), with the tetragonal pattern reversed and the polar layers in register, which is locally Pbca, moving so that the threefold oxygens pass through the cations' plane, into the next tetrahedron along c, with a vacancy of O, neutral, at (0.25, 0.75, 0.25) of the non-polar parent's cell, in a supercell of 168 sites", "what_changes": "the crystal", "about": "These values are gathered from the members' own records, and the series may have further members that aren't given here. A pair of members is compared in the methods that have both. The methods disagree on it if two put it in opposite orders, each by more than any stated margin, and it's otherwise too close to tell if one is within that margin. Signs are counted likewise. A percentage is null where the mean size is within the margin. Agreement between methods doesn't show that they're right.", "quantities": [{"quantity": "the defect's binding energy to the wall, in eV", "methods_and_checks": ["Plane-wave PAW DFT at 0 K in the DFT code. The structures are r²SCAN+rVV10's, and the other methods are single points on those, scaled to their own lattices. No measured binding energy was found. In cells of 1.5 to 2.25 times the area, those of 54 cases in wurtzites changed on average by 7% of their mean size (one more took another form), three in PbTiO₃ by 27% and nine in HfO₂ by 23%."], "members": [{"member": "HfO₂", "r²SCAN+rVV10": 0.013, "r²SCAN": 0.013, "PBEsol": 0.014, "LDA": 0.016, "HSE06": 0.011}, {"member": "Hf₀.₅Zr₀.₅O₂ (ordered, in planes that alternate along c)", "r²SCAN+rVV10": 0.013, "r²SCAN": 0.013, "PBEsol": 0.017, "LDA": 0.019, "HSE06": 0.01}, {"member": "ZrO₂", "r²SCAN+rVV10": 0.015, "r²SCAN": 0.015, "PBEsol": 0.019, "LDA": 0.021, "HSE06": 0.012}], "agreement": {"margin": 0.02, "all methods": {"on_each_member's_sign": {"agree": 0, "disagree": 0, "too_close_to_tell": 3}, "on_each_pair's_order": {"agree": 0, "disagree": 0, "too_close_to_tell": 3}}, "r²SCAN against r²SCAN+rVV10": {"on_each_member's_sign": {"agree": 0, "disagree": 0, "too_close_to_tell": 3}, "on_each_pair's_order": {"agree": 0, "disagree": 0, "too_close_to_tell": 3}, "mean_difference": 0.0, "mean_absolute_difference_as_percent_of_the_mean_size": null, "mean_absolute_difference_in_changes_between_members_as_percent_of_their_mean_size": null}, "PBEsol against r²SCAN+rVV10": {"on_each_member's_sign": {"agree": 0, "disagree": 0, "too_close_to_tell": 3}, "on_each_pair's_order": {"agree": 0, "disagree": 0, "too_close_to_tell": 3}, "mean_difference": 0.003, "mean_absolute_difference_as_percent_of_the_mean_size": null, "mean_absolute_difference_in_changes_between_members_as_percent_of_their_mean_size": null}, "LDA against r²SCAN+rVV10": {"on_each_member's_sign": {"agree": 0, "disagree": 0, "too_close_to_tell": 3}, "on_each_pair's_order": {"agree": 0, "disagree": 0, "too_close_to_tell": 3}, "mean_difference": 0.005, "mean_absolute_difference_as_percent_of_the_mean_size": null, "mean_absolute_difference_in_changes_between_members_as_percent_of_their_mean_size": null}, "HSE06 against r²SCAN+rVV10": {"on_each_member's_sign": {"agree": 0, "disagree": 0, "too_close_to_tell": 3}, "on_each_pair's_order": {"agree": 0, "disagree": 0, "too_close_to_tell": 3}, "mean_difference": -0.00267, "mean_absolute_difference_as_percent_of_the_mean_size": null, "mean_absolute_difference_in_changes_between_members_as_percent_of_their_mean_size": null}}}, {"quantity": "the barrier of the step through the defect, as the mean of its two directions, less the clean wall's, in eV", "methods_and_checks": ["Plane-wave PAW DFT at 0 K in the DFT code. The structures are r²SCAN+rVV10's, and the other methods are single points on those, scaled to their own lattices. These barriers are for a periodic cell, and none has been checked against a measurement. In AlN eight defects' effects on one changed by 100% of their mean size, on average, in a cell of twice the area."], "members": [{"member": "HfO₂", "note": "Switching carries the defect along, and a wall that leaves it behind wasn't calculated.", "r²SCAN+rVV10": -0.069, "r²SCAN": -0.064, "PBEsol": -0.065, "LDA": -0.08, "HSE06": -0.065}, {"member": "Hf₀.₅Zr₀.₅O₂ (ordered, in planes that alternate along c)", "note": "Switching carries the defect along, and a wall that leaves it behind wasn't calculated.", "r²SCAN+rVV10": -0.033, "r²SCAN": -0.027, "PBEsol": -0.032, "LDA": -0.045, "HSE06": -0.04}, {"member": "ZrO₂", "note": "Switching carries the defect along, and a wall that leaves it behind wasn't calculated.", "r²SCAN+rVV10": -0.064, "r²SCAN": -0.06, "PBEsol": -0.057, "LDA": -0.072, "HSE06": -0.068}], "agreement": {"margin": 0.02, "all methods": {"on_each_member's_sign": {"agree": 3, "disagree": 0}, "on_each_pair's_order": {"agree": 2, "disagree": 0, "too_close_to_tell": 1}}, "r²SCAN against r²SCAN+rVV10": {"on_each_member's_sign": {"agree": 3, "disagree": 0}, "on_each_pair's_order": {"agree": 2, "disagree": 0, "too_close_to_tell": 1}, "mean_difference": 0.005, "mean_absolute_difference_as_percent_of_the_mean_size": 9.0, "mean_absolute_difference_in_changes_between_members_as_percent_of_their_mean_size": 5.6}, "PBEsol against r²SCAN+rVV10": {"on_each_member's_sign": {"agree": 3, "disagree": 0}, "on_each_pair's_order": {"agree": 2, "disagree": 0, "too_close_to_tell": 1}, "mean_difference": 0.004, "mean_absolute_difference_as_percent_of_the_mean_size": 7.2, "mean_absolute_difference_in_changes_between_members_as_percent_of_their_mean_size": 16.7}, "LDA against r²SCAN+rVV10": {"on_each_member's_sign": {"agree": 3, "disagree": 0}, "on_each_pair's_order": {"agree": 2, "disagree": 0, "too_close_to_tell": 1}, "mean_difference": -0.0103, "mean_absolute_difference_as_percent_of_the_mean_size": 18.7, "mean_absolute_difference_in_changes_between_members_as_percent_of_their_mean_size": 11.1}, "HSE06 against r²SCAN+rVV10": {"on_each_member's_sign": {"agree": 3, "disagree": 0}, "on_each_pair's_order": {"agree": 2, "disagree": 0, "too_close_to_tell": 1}, "mean_difference": -0.00233, "mean_absolute_difference_as_percent_of_the_mean_size": 9.0, "mean_absolute_difference_in_changes_between_members_as_percent_of_their_mean_size": 30.6}}}, {"quantity": "the highest climb to pass the defect, in the harder direction, less the clean wall's barrier, in eV", "methods_and_checks": ["Plane-wave PAW DFT at 0 K in the DFT code. The structures are r²SCAN+rVV10's, and the other methods are single points on those, scaled to their own lattices. These barriers are for a periodic cell, and none has been checked against a measurement. In AlN eight defects' effects on one changed by 100% of their mean size, on average, in a cell of twice the area."], "members": [{"member": "HfO₂", "note": "Switching carries the defect along, and a wall that leaves it behind wasn't calculated.", "r²SCAN+rVV10": 0.063, "r²SCAN": 0.06, "PBEsol": 0.056, "LDA": 0.06, "HSE06": 0.053}, {"member": "Hf₀.₅Zr₀.₅O₂ (ordered, in planes that alternate along c)", "note": "Switching carries the defect along, and a wall that leaves it behind wasn't calculated.", "r²SCAN+rVV10": 0.066, "r²SCAN": 0.063, "PBEsol": 0.058, "LDA": 0.062, "HSE06": 0.055}, {"member": "ZrO₂", "note": "Switching carries the defect along, and a wall that leaves it behind wasn't calculated.", "r²SCAN+rVV10": 0.063, "r²SCAN": 0.058, "PBEsol": 0.057, "LDA": 0.063, "HSE06": 0.05}], "agreement": {"margin": 0.02, "all methods": {"on_each_member's_sign": {"agree": 3, "disagree": 0}, "on_each_pair's_order": {"agree": 0, "disagree": 0, "too_close_to_tell": 3}}, "r²SCAN against r²SCAN+rVV10": {"on_each_member's_sign": {"agree": 3, "disagree": 0}, "on_each_pair's_order": {"agree": 0, "disagree": 0, "too_close_to_tell": 3}, "mean_difference": -0.00367, "mean_absolute_difference_as_percent_of_the_mean_size": 5.7, "mean_absolute_difference_in_changes_between_members_as_percent_of_their_mean_size": null}, "PBEsol against r²SCAN+rVV10": {"on_each_member's_sign": {"agree": 3, "disagree": 0}, "on_each_pair's_order": {"agree": 0, "disagree": 0, "too_close_to_tell": 3}, "mean_difference": -0.007, "mean_absolute_difference_as_percent_of_the_mean_size": 10.9, "mean_absolute_difference_in_changes_between_members_as_percent_of_their_mean_size": null}, "LDA against r²SCAN+rVV10": {"on_each_member's_sign": {"agree": 3, "disagree": 0}, "on_each_pair's_order": {"agree": 0, "disagree": 0, "too_close_to_tell": 3}, "mean_difference": -0.00233, "mean_absolute_difference_as_percent_of_the_mean_size": 3.6, "mean_absolute_difference_in_changes_between_members_as_percent_of_their_mean_size": null}, "HSE06 against r²SCAN+rVV10": {"on_each_member's_sign": {"agree": 3, "disagree": 0}, "on_each_pair's_order": {"agree": 0, "disagree": 0, "too_close_to_tell": 3}, "mean_difference": -0.0113, "mean_absolute_difference_as_percent_of_the_mean_size": 17.7, "mean_absolute_difference_in_changes_between_members_as_percent_of_their_mean_size": null}}}]}